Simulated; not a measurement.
{"title": "Ordered monolayers of R–COOH (R = butyl) on bare β-Ga₂O₃(010)", "method": "Plane-wave PAW DFT in VASP 6.6.1, at 0 K with no vibrations. rev-vdW-DF2 relaxed the structures, and r²SCAN+rVV10, optB88-vdW and BEEF-vdW are single points on those. The three vdW-DFs use VASP's recommended PAW datasets at 500 eV, and r²SCAN+rVV10 harder ones at 600 eV. The single points have real-space projectors, a dipole correction and on a metal a finer mesh of k-points than the relaxations. Smearing is Gaussian, of 0.15 eV on a metal and otherwise 0.03, and energies are extrapolated to none. At each density, rigid molecules with extended chains were packed from random starts, the learned potential PET-MAD-S with D3 relaxed and varied the best of those, and DFT relaxed the lowest few. The free molecule is the lowest of up to four conformers, with its chain extended. A second search on the potential began from the lowest arrangements of the heads and their protons that it had found with ethyl tails. Where a layer seemed to lie too high it had a further start, which was built from a like layer with another tail or on a like face, or came from a longer search on the potential.", "known_errors": "This kind of calculation missed our marks against measured monolayers, each of which was compared at its measured density, or else at the one with the lowest energy per molecule. For 33 layers the change of work function was off by 0.5 to 0.6 eV (69 to 87%, by the functional), mostly too negative, which is about as poor as guessing one value. Only 8 of those were measured from a clean face, and there rev-vdW-DF2 was off by 0.4 eV (56%). The tilts of 22 were off by 23° (109%), mostly too large. The thicknesses of 13 were off by 18%, and the densities of 18 by 19%, both mostly too small. The energies are unchecked. A second, harder search of 55 random layers found a packing over 0.1 eV lower for 3 of them, by up to 0.3 eV (16%). It moved their changes of work function, which depend strongly on the packing, by about 0.14 eV (12%) on average, and by up to 1.6 eV. Finer k-points moved 16 layers' energies by at most 0.02 eV (0.3% on average). The layer is a perfect crystal with at most three molecules in its cell, on a flat face. So small a cell can space the heads unevenly, which overstates a layer's crowding. A real layer has disordered chains, domains and pinholes, and may rebuild the face, as thiolates do on Cu, Ag and Au by binding adatoms. The search started from the stated form of the head, with acidic protons free to move, so another form may be lower. No barrier to forming the layer, or to its falling apart, was calculated. The energies leave out the entropy that a gas loses on binding, and any solvent, so they don't by themselves say which density forms. ", "face": {"name": "bare β-Ga₂O₃(010)", "made": "The slab was cut from the bulk crystal, with 6 planes, of which the lowest 2 are held. Its back is bare and relaxed. It keeps the lattice constants of r²SCAN+rVV10, and was relaxed again in each layer's own cell.", "known_error": "The values are for the face as it was prepared, unless a doubt says otherwise. "}, "molecule": {"formula": "C₅H₁₀O₂", "smiles": "OC(=O)CCCC", "R": "butyl"}, "equation": "R–COOH → RCOO* + H*", "notation": "* marks what is on the face, and a negative energy is downhill from the clean face and the gas. The H* is on one of the face's anions. A tilt is from the face's normal, and the thickness runs from the clean face's highest atom to each molecule's highest, both other than H, and is averaged over the cell's molecules. The change of work function is that of the vacuum level over the face, against that under the slab. It leaves out band bending.", "layers": [{"molecules_per_nm²": 4.37, "area_per_molecule_Å²": 22.9, "molecules_in_the_cell": 3, "k_points": "2×3", "energy_per_area_in_rev-vdW-DF2_eV_per_nm²": -11.4, "tilt_of_each_tail_degrees": [45, 47, 44], "thickness_Å": 6.0, "gauche_bonds_within_the_cell's_tails": 0, "each_molecule's_bonds_to_the_face_Å": ["O–Ga 2.03, O–Ga 2.22", "O–Ga 1.94", "O–Ga 1.92, O–Ga 1.92"], "packings_relaxed_with_the_potential": 477, "DFT's_other_packings_above_it_eV_per_molecule": [0.02, 0.07]}, {"molecules_per_nm²": 2.91, "area_per_molecule_Å²": 34.4, "molecules_in_the_cell": 2, "k_points": "2×3", "energy_per_area_in_rev-vdW-DF2_eV_per_nm²": -8.3, "tilt_of_each_tail_degrees": [65, 103], "thickness_Å": 4.6, "gauche_bonds_within_the_cell's_tails": 0, "each_molecule's_bonds_to_the_face_Å": ["O–Ga 2.03, O–Ga 2.19", "O–Ga 1.92, O–Ga 1.95"], "packings_relaxed_with_the_potential": 418, "DFT's_other_packings_above_it_eV_per_molecule": [0.08, 0.13]}, {"molecules_per_nm²": 1.46, "area_per_molecule_Å²": 68.7, "molecules_in_the_cell": 1, "k_points": "2×3", "energy_per_area_in_rev-vdW-DF2_eV_per_nm²": -4.9, "tilt_of_each_tail_degrees": [99], "thickness_Å": 3.5, "gauche_bonds_within_the_cell's_tails": 0, "each_molecule's_bonds_to_the_face_Å": ["O–Ga 1.91, O–Ga 1.96"], "packings_relaxed_with_the_potential": 210, "DFT's_other_packings_above_it_eV_per_molecule": [0.04, 0.1, 0.13]}], "between_the_densities": {"molecules_per_nm²_with_the_lowest_energy_per_molecule": {"rev-vdW-DF2": 1.46, "r²SCAN+rVV10": 1.46, "optB88-vdW": 1.46, "BEEF-vdW": 1.46}, "one_density_is_within_0.05_eV_of_the_lowest_in_every_method": true, "energy_of_each_added_molecule_eV": {"from 1.46 to 2.91 per nm²": {"rev-vdW-DF2": -2.3, "r²SCAN+rVV10": -2.6, "optB88-vdW": -2.6, "BEEF-vdW": -2.0}, "from 2.91 to 4.37 per nm²": {"rev-vdW-DF2": -2.1, "r²SCAN+rVV10": -2.4, "optB88-vdW": -2.4, "BEEF-vdW": -1.7}}, "note": "An added molecule's energy is a small difference between two layers, which magnifies their errors several times."}, "structure_of_one_layer": {"molecules_per_nm²": 4.37, "cell_Å": [[2.884, 11.854, 0.0], [-5.797, 0.0, 0.0], [0.0, 0.0, 36.0]], "atoms_Å": ["Ga -2.88 7.38 1.37 held", "Ga -0.05 4.48 1.37 held", "Ga 1.46 10.06 1.40 held", "Ga -4.38 1.80 1.40 held", "O -1.26 7.88 1.00 held", "O -1.66 3.98 1.00 held", "O 1.37 8.22 1.04 held", "O -4.30 3.64 1.04 held", "O -4.34 0.07 1.01 held", "O 1.42 11.79 1.01 held", "Ga -1.46 0.98 2.49 held", "Ga -1.47 10.88 2.49 held", "Ga -2.79 4.06 2.47 held", "Ga -0.13 7.80 2.47 held", "O 0.07 2.01 2.72 held", "O -2.99 9.85 2.72 held", "O -2.98 2.07 2.68 held", "O 0.05 9.79 2.68 held", "O 0.10 5.85 2.57 held", "O -3.03 6.01 2.57 held", "Ga -2.93 6.95 4.20", "Ga 0.00 4.92 4.22", "Ga 1.53 9.96 4.25", "Ga -4.47 1.91 4.26", "O -1.30 7.79 4.10", "O -1.63 4.06 4.12", "O 1.30 7.97 4.14", "O -4.23 3.89 4.15", "O -4.32 -0.01 4.14", "O -1.50 0.03 4.14", "Ga -1.47 1.05 5.68", "Ga -1.47 10.82 5.68", "Ga -2.79 4.04 5.67", "Ga -0.13 7.81 5.65", "O 0.13 1.96 5.78", "O -3.06 9.89 5.75", "O -3.04 2.08 5.71", "O 0.10 9.80 5.68", "O 0.03 5.90 5.77", "O -3.00 5.94 5.73", "Ga -2.95 6.94 7.30", "Ga -0.02 4.99 7.42", "Ga 1.51 9.96 7.27", "Ga -4.45 1.88 7.31", "O -1.38 7.87 7.18", "O -1.61 4.07 7.28", "O 1.31 7.98 7.21", "O -4.29 3.88 7.30", "O -1.44 11.79 7.28", "O -1.49 0.03 7.25", "Ga -1.60 1.01 8.81", "Ga -1.35 10.72 8.80", "Ga -2.87 3.99 8.72", "Ga -0.20 7.85 8.67", "O 0.05 1.85 8.85", "O -3.06 10.07 8.83", "O -3.06 2.06 8.64", "O 0.16 9.73 8.65", "O 0.16 6.05 8.92", "O -3.10 5.93 8.87", "O -1.91 3.72 10.48", "C -3.02 3.60 11.14", "O -4.13 3.77 10.53", "C -2.98 3.27 12.61", "C -1.61 2.83 13.12", "C -1.59 2.64 14.64", "C -0.19 2.29 15.16", "H -3.77 2.51 12.80", "H -3.32 4.18 13.14", "H -1.31 1.90 12.62", "H -0.86 3.58 12.82", "H -1.94 3.57 15.13", "H -2.31 1.86 14.93", "H -0.19 2.10 16.24", "H 0.20 1.39 14.66", "H 0.51 3.12 14.96", "O -1.30 8.36 10.18", "C -2.25 7.83 10.91", "O -3.42 8.27 10.86", "C -1.79 6.75 11.86", "C -0.70 7.26 12.81", "C -0.01 6.13 13.58", "C 1.06 6.64 14.55", "H -1.36 5.95 11.23", "H -2.66 6.35 12.40", "H 0.06 7.80 12.22", "H -1.14 7.98 13.53", "H -0.77 5.54 14.14", "H 0.44 5.44 12.84", "H 1.60 5.82 15.03", "H 1.79 7.27 14.01", "H 0.61 7.26 15.34", "O -1.74 0.15 10.53", "C -2.82 -0.24 11.09", "O -3.96 -0.31 10.51", "C -2.77 -0.62 12.55", "C -1.39 -1.03 13.07", "C -1.43 -1.33 14.57", "C -0.06 -1.75 15.12", "H -3.51 -1.43 12.70", "H -3.16 0.25 13.12", "H -1.04 -1.92 12.52", "H -0.66 -0.23 12.86", "H -1.79 -0.44 15.12", "H -2.16 -2.13 14.77", "H -0.11 -1.96 16.20", "H 0.31 -2.65 14.62", "H 0.69 -0.95 14.97", "H -4.12 6.01 9.11", "H 0.33 2.38 9.63", "H -3.28 9.45 9.61"]}, "run_times": ["rev-vdW-DF2 relaxation of a molecule in VASP, with the learned potential PET-MAD-S choosing the steps, 2 runs (17 atoms): 191 to 204 s each on 32 vCPUs (AMD EPYC).", "single points of a molecule in VASP, in rev-vdW-DF2, optB88-vdW, BEEF-vdW (17 atoms): 233 s on 32 vCPUs (AMD EPYC).", "single points of a molecule in VASP, in r²SCAN+rVV10 (17 atoms): 247 s on 32 vCPUs (Intel Xeon).", "search over packings with the learned potential PET-MAD-S and D3, 12 runs (82 to 111 atoms): 627 to 1,443 s each on 32 vCPUs (AMD EPYC, Intel Xeon).", "rev-vdW-DF2 relaxation in VASP, with the learned potential PET-MAD-S choosing the steps, 14 runs (60 to 111 atoms): 450 to 1,091 s each on 32 vCPUs (AMD EPYC, Intel Xeon).", "single points in VASP, in rev-vdW-DF2, optB88-vdW, BEEF-vdW, 4 runs (60 to 111 atoms): 710 to 1,554 s each on 32 vCPUs (AMD EPYC).", "single points in VASP, in r²SCAN+rVV10, 4 runs (60 to 111 atoms): 2,019 to 2,997 s each on 32 vCPUs (AMD EPYC, Intel Xeon).", "single points in VASP, in rev-vdW-DF2, with spin, 3 runs (77 to 111 atoms): 538 to 735 s each on 32 vCPUs (AMD EPYC).", "search over packings with the learned potential PET-MAD-S and D3, 6 runs (71 to 77 atoms): 379 to 880 s each on 16 vCPUs (AMD EPYC)."]}